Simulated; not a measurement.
{"reaction": "Ru(MeCp)2 + N2H4 → Ru(NH2NH)(MeCp) + MeCpH", "what": "Protolysis in the gas: the NH2NH of N2H4 takes the place of MeCp on Ru, and that leaves with its H.", "abbreviations": {"MeCpH": "1-methylcyclopentadiene, C6H8", "MeCp": "methylcyclopentadienyl, C6H7"}, "about": "One reaction of two uncharged molecules in the gas. The first is a precursor for atomic layer or chemical vapour deposition, a fragment of one or the product of its earlier exchanges, and the other a co-reactant, etchant, by-product or radical that it may meet. Such reactions run where doses overlap, and are only analogues of those on a surface. The reaction was listed by rule, so the same pair may react faster in another way, and its molecules may never have been made. Each is taken as a monomer, though some, such as BH3 and many of Al's, dimerise. Formulas show which atoms are joined, and no multiple bonds.", "method": {"program": "PySCF 2.15.1, in Gaussian basis sets with density fitting. Elements beyond Kr have scalar-relativistic core potentials, and lighter ones no relativity.", "search": "The learned potential OrbMol-v2 searched each molecule's shapes, conformers and spins. It sought the path from random guesses with the bonds half made, and by drawing the free molecules together, and followed each saddle down on both sides. Isomers of one complex are taken to interconvert freely.", "structures": "The lowest few forms of each molecule and the lowest path's saddles were relaxed in ωB97X-D3(BJ), in def2-TZVP with def2-SVP on C and H. So were that path's intermediates, and the reactants' complex and the deepest one where the potential binds them by over 34 kJ/mol, in one whole spin. That functional also gave the harmonic vibrations (by finite differences), the dipoles, the Mayer bond orders and the Hirshfeld charges, whose free atoms are spherical, spin-restricted Hartree–Fock ones.", "energies": "Single points on those structures in def2-TZVPD, with no counterpoise correction. ωB97M-V is the main method, and each molecule has the spin that is lowest in it. Open shells are unrestricted, and so is a singlet saddle, pair's complex or molecule with a partly filled d shell, where ωB97X-D3(BJ) finds that lower. Those states were tested for stability only in that functional, from which the others start. The d⁰ molecules of Cr, Ru and Os were tested too, unless a doubt says otherwise, but are taken as open shells only where all four functionals prefer that by 8 kJ/mol or more, since exact exchange favours it. Other singlet molecules are restricted and untested. r²SCAN has no exact exchange, and usually puts barriers too low. Spin–orbit coupling is left out, but for the levels of free O, OH and halogen atoms, which are from separate first-order PBE0 runs in our DFT code.", "thermal_terms": "Ideal gases at 1 bar, of rigid rotors with unscaled harmonic vibrations, each in one conformer. The entropy of modes under about 100 cm⁻¹ is damped by Grimme's formula. All the methods share these terms.", "rates": "Transition-state theory from the free reactants over each saddle, with Eckart's tunnelling. That is in series with their meeting, as hard spheres 5 Å across, and with the products' parting, by detailed balance with such a meeting (or for a single product, with its falling apart at kT/h). They're forward rates, in the limit of high pressure, with any complex in a steady state. An error of 10 kJ/mol changes one eightfold at 300 °C. The shared entropies' error can be tenfold too, and isn't in the spread."}, "known_errors": ["Against measurements on small molecules, ωB97M-V missed three of our five marks. Its reaction enthalpies are off by 7 kJ/mol on average (8%) in 27 cases with no transition metal, which passed, and by 20 (24%) in 14 with one, which missed. Its 16 rates of abstraction are off threefold on average, which passed. Its 12 other rates are off twentyfold, and their changes between like cases by 106%, which missed. The worst are its only two of transition metals: Ti(NMe2)4 with NH3 is ten million times too slow, for no known reason, and Fe(CO)4 with H2, which changes spin, 20,000 times too fast. Its 20 activation energies are off by 7 kJ/mol (42%), which missed. In that order CCSD(T), which lacks that Ti case, is off by 6%, 16%, elevenfold, eightfold and 21%. Four more cases have no calculated rate. Nearly all the rates are of silanes and germanes, and none is of Mo, W, Ru, Rh or Ir, nor of an exchange between centres, a silylation, an addition to an oxo or a transfer of O.", "In 47 random cases with a rate, most of them small, a separate search from other random starts gave one over ten times higher in 1 (2%), by 300,000 times, and over ten times lower in 2.", "DFT refines only the potential's lowest saddle for a stage, unless that fails. "], "molecules": {"Ru(MeCp)2": {"spin": "singlet", "reacting_bonds": ["Ru–C 2.16 Å, order 0.49; summed over that group's 5 donor atoms, 2.42"], "charges_e": ["Ru +0.30"], "dipole_D": 0.61, "symmetry_number": 2}, "N2H4": {"spin": "singlet", "reacting_bonds": ["H–N 1.02 Å, order 0.99"], "dipole_D": 2.04, "symmetry_number": 2}, "Ru(NH2NH)(MeCp)": {"spin": "singlet", "reacting_bonds": ["Ru–N 1.89 Å, order 0.67; summed over that group's 2 donor atoms, 1.03"], "charges_e": ["Ru +0.26"], "dipole_D": 2.57, "symmetry_number": 1}, "MeCpH": {"spin": "singlet", "reacting_bonds": ["H–C 1.11 Å, order 0.92"], "dipole_D": 0.74, "symmetry_number": 1}}, "reaction_enthalpy_at_298_K_kJ_mol": {"ωB97M-V": 235.0, "PW6B95-D3(BJ)": 235.2, "PBE0-D3(BJ)": 232.3, "r²SCAN-D4": 216.1, "range": "19.1 kJ/mol, 8% of their mean size", "signs": "agree"}, "of_which_zero_point_kJ_mol": -6.5, "reaction_entropy_at_298_K_J_mol_K": 48.5, "ωB97M-V_reaction_free_energy_at_1_bar_kJ_mol": {"100 °C": 217.2, "200 °C": 212.7, "300 °C": 208.3, "400 °C": 203.9}, "paths": [{"whole_spin": "singlet", "tries": 228, "path": "The lowest found. A lower one may exist.", "stages": [{"saddle_between": "the reactants' complex and the products' complex, by descents on the potential, whose saddle is like this one", "imaginary_mode_cm-1": "1544i", "enthalpy_over_the_free_reactants_at_298_K_kJ_mol": {"ωB97M-V": 198.8, "PW6B95-D3(BJ)": 199.6, "PBE0-D3(BJ)": 179.6, "r²SCAN-D4": 159.2, "range": "40.4 kJ/mol, 22% of their mean size", "signs": "agree"}, "of_which_zero_point_kJ_mol": -9.8, "entropy_at_298_K_J_mol_K": -171.2, "parting": ["Ru–C 2.35 Å, order 0.44; summed over that group's 5 donor atoms, 0.92", "H–N 1.30 Å, order 0.38"], "forming": ["Ru–N 2.06 Å, order 0.51; summed over that group's 2 donor atoms, 0.94", "H–C 1.41 Å, order 0.53"], "charge_on_the_first_reactants_atoms_e": -0.15, "structure_Å": "Ru 0.00 0.00 0.00; C 1.01 -4.49 -1.95; H 0.58 -4.99 -1.07; H 0.59 -5.01 -2.84; H 2.10 -4.66 -1.94; C 0.67 -3.02 -1.99; C -0.69 -2.49 -1.94; H -1.54 -3.04 -2.35; C -0.56 -1.05 -2.10; H -1.36 -0.39 -2.43; C 0.82 -0.72 -2.08; H 1.26 0.22 -2.43; C 1.56 -1.98 -2.05; H 2.65 -2.06 -2.04; C -0.98 2.35 -2.07; H -0.33 1.94 -2.86; H -2.00 1.98 -2.24; H -1.00 3.45 -2.19; C -0.49 1.97 -0.70; C 0.88 1.98 -0.26; H 1.75 2.22 -0.87; C 0.89 1.63 1.12; H 1.79 1.53 1.74; C -0.46 1.40 1.55; H -0.78 1.17 2.57; C -1.31 1.63 0.42; H -2.40 1.57 0.40; N -0.76 -1.82 0.58; H -1.26 -2.00 1.45; H -0.92 -2.43 -0.55; N 0.65 -1.83 0.80; H 0.93 -1.95 1.76; H 1.11 -2.47 0.16"}], "lowest_complexes_found": [{"what": "the products' complex", "enthalpy_over_the_free_reactants_at_298_K_kJ_mol": {"ωB97M-V": 123.4, "PW6B95-D3(BJ)": 129.0, "PBE0-D3(BJ)": 112.0, "r²SCAN-D4": 89.6, "range": "39.4 kJ/mol, 35% of their mean size", "signs": "agree"}, "entropy_at_298_K_J_mol_K": -165.6, "parting": ["Ru–C 2.13 Å, order 0.70; summed over that group's 5 donor atoms, 1.44", "H–N 2.80 Å, order 0.00"], "forming": ["Ru–N 2.04 Å, order 0.52; summed over that group's 2 donor atoms, 1.30", "H–C 1.10 Å, order 0.93"], "charge_on_the_first_reactants_atoms_e": 0.02}]}], "rates": {"°C": [100, 200, 300, 400], "log10_rate_constant_cm3_per_molecule_and_s": {"ωB97M-V": [-43.2, -37.2, -33.2, -30.4], "PW6B95-D3(BJ)": [-43.3, -37.3, -33.3, -30.4], "PBE0-D3(BJ)": [-40.6, -35.0, -31.4, -28.9], "r²SCAN-D4": [-37.8, -32.8, -29.6, -27.3], "range": [5.5, 4.5, 3.7, 3.1]}, "ωB97M-V_log10_chance_per_collision": [-33.8, -27.8, -23.9, -21.1], "ωB97M-V_limited_at_300_°C_by": "a saddle", "ωB97M-V_tunnelling_factor_at_the_highest_saddle": [1.0, 1.0, 1.0, 1.0]}, "doubts": ["Some of these results are doubtful; see the notes after them."], "notes_on_the_results": {"doubts": ["On the potential the singlet saddle's descent towards the reactants stops in a strained form, about 167 kJ/mol over them. The way between the two wasn't sought, so the barrier may be higher."]}, "run_times": ["search over shapes, conformers and spins, with the learned potential OrbMol-v2 (27 atoms): 186 s on 16 vCPUs (AMD EPYC).", "ωB97X-D3(BJ) relaxations and vibrations, and single points in four functionals, in PySCF (27 atoms): 5,240 s on 8 vCPUs (Intel Xeon).", "search over shapes, conformers and spins, with the learned potential OrbMol-v2, 3 runs (6 to 19 atoms): 16 to 93 s each on 4 vCPUs (AMD EPYC, Intel Xeon).", "ωB97X-D3(BJ) relaxations and vibrations, and single points in four functionals, in PySCF, 2 runs (6 to 14 atoms): 35 to 354 s each on 4 vCPUs (AMD EPYC).", "ωB97X-D3(BJ) relaxations and vibrations, and single points in four functionals, in PySCF (19 atoms): 6,319 s on 16 vCPUs (AMD EPYC).", "search for a reaction's path, with the learned potential OrbMol-v2, 2 runs (33 atoms): 2,153 to 3,153 s each on 16 vCPUs (AMD EPYC, Intel Xeon).", "ωB97X-D3(BJ) saddle search and vibrations, and single points in four functionals, in PySCF (33 atoms): 6,213 s on 16 vCPUs (Intel Xeon).", "ωB97X-D3(BJ) relaxation of a complex, its vibrations, and single points in four functionals, in PySCF (33 atoms): 5,386 s on 16 vCPUs (AMD EPYC)."]}